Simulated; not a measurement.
{"series": "Paramagnetic pairs with P on a site of Si in 4H-SiC, at the charge -1", "what_changes": "its partner (a small v is a vacancy)", "about": "These values are gathered from the members' own records, and the series may have further members that aren't given here. A pair of members is compared in the methods that have both. The methods disagree on it if two put it in opposite orders, each by more than any stated margin, and it's otherwise too close to tell if one is within that margin. Signs are counted likewise. A percentage is null where the mean size is within the margin. Agreement between methods doesn't show that they're right.", "quantities": [{"quantity": "the principal hyperfine coupling of ¹³C, for the shell and along the axis where it's largest in HSE06, in MHz", "methods_and_checks": ["These are calculated by DFT in VASP, in HSE06, a dielectric-dependent PBE0, r²SCAN and PBEsol, all at HSE06's static structure, with no spin–orbit coupling. Even in the hybrids, a small isotropic part can be off by tens of per cent or more for that reason, as each record's tests on radicals show. Each cell has one k-point. For the same spin density a coupling goes as 1/S. Against measured couplings, HSE06's median error in size was 7% for nuclei other than transition-metal guests' own, which passed our check, and 39% for those, which missed it: d³ and d⁵ ions were too small, and the d⁷ and d⁸ ions of Co, Ni and Cu too large."], "members": [{"member": "Cl_C, S = 1/2", "note": "on the hexagonal site of C and the quasi-cubic site of Si. In PBEsol this coupling differs between the one k-point and a mesh by 20% of the larger.", "HSE06": 32.3, "DD-PBE0": 31.5, "r²SCAN": 36.4, "PBEsol": 28.6}, {"member": "v_Si, S = 1", "note": "on the hexagonal site of Si and the quasi-cubic site of Si", "HSE06": 111.0, "DD-PBE0": 104.0, "r²SCAN": 130.0, "PBEsol": 91.1}], "agreement": {"margin": 1.0, "all methods": {"on_each_member's_sign": {"agree": 2, "disagree": 0}, "on_each_pair's_order": {"agree": 1, "disagree": 0}}, "DD-PBE0 against HSE06": {"on_each_member's_sign": {"agree": 2, "disagree": 0}, "on_each_pair's_order": {"agree": 1, "disagree": 0}, "mean_difference": -3.9, "mean_absolute_difference_as_percent_of_the_mean_size": 5.4, "mean_absolute_difference_in_changes_between_members_as_percent_of_their_mean_size": 7.9}, "r²SCAN against HSE06": {"on_each_member's_sign": {"agree": 2, "disagree": 0}, "on_each_pair's_order": {"agree": 1, "disagree": 0}, "mean_difference": 11.6, "mean_absolute_difference_as_percent_of_the_mean_size": 16.1, "mean_absolute_difference_in_changes_between_members_as_percent_of_their_mean_size": 18.9}, "PBEsol against HSE06": {"on_each_member's_sign": {"agree": 2, "disagree": 0}, "on_each_pair's_order": {"agree": 1, "disagree": 0}, "mean_difference": -11.8, "mean_absolute_difference_as_percent_of_the_mean_size": 16.5, "mean_absolute_difference_in_changes_between_members_as_percent_of_their_mean_size": 20.6}}}, {"quantity": "the principal hyperfine coupling of ²⁹Si, for the shell and along the axis where it's largest in HSE06, in MHz", "methods_and_checks": ["These are calculated by DFT in VASP, in HSE06, a dielectric-dependent PBE0, r²SCAN and PBEsol, all at HSE06's static structure, with no spin–orbit coupling. Even in the hybrids, a small isotropic part can be off by tens of per cent or more for that reason, as each record's tests on radicals show. Each cell has one k-point. For the same spin density a coupling goes as 1/S. Against measured couplings, HSE06's median error in size was 7% for nuclei other than transition-metal guests' own, which passed our check, and 39% for those, which missed it: d³ and d⁵ ions were too small, and the d⁷ and d⁸ ions of Co, Ni and Cu too large."], "members": [{"member": "Cl_C, S = 1/2", "note": "on the hexagonal site of C and the quasi-cubic site of Si", "HSE06": -170.0, "DD-PBE0": -159.0, "r²SCAN": -182.0, "PBEsol": -137.0}, {"member": "v_Si, S = 1", "note": "on the hexagonal site of Si and the quasi-cubic site of Si. In PBEsol this coupling differs between the one k-point and a mesh by 22% of the larger.", "HSE06": 15.4, "DD-PBE0": 13.8, "r²SCAN": 14.7, "PBEsol": 11.1}], "agreement": {"margin": 1.0, "all methods": {"on_each_member's_sign": {"agree": 2, "disagree": 0}, "on_each_pair's_order": {"agree": 1, "disagree": 0}}, "DD-PBE0 against HSE06": {"on_each_member's_sign": {"agree": 2, "disagree": 0}, "on_each_pair's_order": {"agree": 1, "disagree": 0}, "mean_difference": 4.7, "mean_absolute_difference_as_percent_of_the_mean_size": 6.8, "mean_absolute_difference_in_changes_between_members_as_percent_of_their_mean_size": 6.8}, "r²SCAN against HSE06": {"on_each_member's_sign": {"agree": 2, "disagree": 0}, "on_each_pair's_order": {"agree": 1, "disagree": 0}, "mean_difference": -6.35, "mean_absolute_difference_as_percent_of_the_mean_size": 6.9, "mean_absolute_difference_in_changes_between_members_as_percent_of_their_mean_size": 6.1}, "PBEsol against HSE06": {"on_each_member's_sign": {"agree": 2, "disagree": 0}, "on_each_pair's_order": {"agree": 1, "disagree": 0}, "mean_difference": 14.3, "mean_absolute_difference_as_percent_of_the_mean_size": 20.1, "mean_absolute_difference_in_changes_between_members_as_percent_of_their_mean_size": 20.1}}}]}